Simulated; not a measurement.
{"formula": "AcAuZn", "space_group": "P6_3/mmc", "property": "plasma frequency and Fermi velocity", "method": {"name": "r²SCAN", "program": "The DFT code and BoltzTraP2 26.3.1", "known_error": "In our tests on 28 metals, its plasma frequencies missed the measured ones by 13% in the median and were mostly too high, most of all in the magnets Fe and FeSn, at 1.7 and 2.6 times the measured."}, "notes": ["BoltzTraP2 interpolated the bands from 13776 irreducible k-points. The sums over the Fermi surface are at 300 K, without spin–orbit coupling. The plasma frequency is Drude's, unscreened. All electrons are taken to have one mean free path λ, which isn't calculated. Correlations that make electrons heavier are left out."], "structure": {"cell": {"a": 4.655, "c": 8.136}, "sites": [["Ac", "2a", 0, 0, 0], ["Au", "2c", "1/3", "2/3", 0.25], ["Zn", "2d", "1/3", "2/3", 0.75]], "relaxed_in": "r²SCAN", "starting_structure": "a guess, made by putting other elements into another crystal's structure, and relaxing or resizing it with learned potentials"}, "values": {"plasma_frequency_eV": 4.42, "rms_fermi_velocity_1e5_m_per_s": 5.16, "resistivity_times_mean_free_path_1e-16_ohm_m2": 14.9, "lowest_plasma_frequency_eV": 4.16, "highest_plasma_frequency_eV": 4.55, "resistivity_times_mean_free_path_along_best_axis_1e-16_ohm_m2": 14.0, "resistivity_times_mean_free_path_along_worst_axis_1e-16_ohm_m2": 16.9}, "ground_state": {"method": "r²SCAN", "program": "dft", "energy_above_hull_meV_per_atom": 0, "magnetic_order": "none"}, "notes_on_the_results": {"notes": ["The plasma frequency is 4.55 eV in the ab plane and 4.16 along c, with a root mean square of 4.42. On their own k-mesh, these sums have 0.71 states per eV and atom at the Fermi level.", "The resistivity times λ is 14.0 × 10⁻¹⁶ Ω m² in the ab plane and 16.9 along c, with a harmonic mean of 14.9."]}, "run_times": {"this_property": ["r²SCAN single point with band energies, 2 runs (6 atoms, 405 k-points): 32 s (bands at 56 k-points) and 43 s (bands at 120 k-points) on 4 vCPUs (Intel Xeon).", "r²SCAN single point with band energies, 19 runs (6 atoms, 405 k-points): from 7 s (bands at 320 k-points) to 99 s (bands at 1,968 k-points) on 16 vCPUs, summing to 15 min.", "BoltzTraP2, band interpolation and Boltzmann transport, 5 runs (6 atoms, 5 bands): from 6 s (56 irreducible k-points) to 33 s (1,764 irreducible k-points) on 4 vCPUs (AMD EPYC), summing to 73 s.", "BoltzTraP2, band interpolation and Boltzmann transport, 2 runs (6 atoms, 5 bands): 2.8 min (4,930 irreducible k-points) and 20 min (13,776 irreducible k-points) on 32 vCPUs.", "Together these used 16 vCPU-hours."]}}